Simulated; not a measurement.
{"formula": "BaAl2P2", "space_group": "P2_1/c", "property": "phonon spectrum", "method": {"name": "harmonic phonons by finite displacements in r²SCAN", "program": "The DFT code for the forces and phonopy 4.13 for the interpolation, with our own scripts for the force constants and sums", "known_error": "In our tests of r²SCAN on insulators without moments, the highest optical frequency at Γ, without any longitudinal shift, was typically 1.3% from the measured one (91 crystals) and the entropy at 298 K 1.2% (62), with nine in ten within about 6 and 4%, but one soft polar mode was 30% too low."}, "notes": ["The force constants are from frozen waves at 8 distinct wavevectors, on a superlattice that is at least 14 Å across.", "The LO–TO splitting is from Born charges and ε∞ found by perturbation theory with r²SCAN.", "The sums over the modes are given whether or not the crystal survives to each temperature, and leave out anharmonicity and thermal expansion.", "An instability between the calculated wavevectors could be missed, as could a weak one to a uniform strain.", "The Debye temperature is that of a Debye spectrum with the same mean frequency, and can lie far from the usual one, which rests on the sound waves.", "The dispersion's lines are in the reciprocal axes of the conventional cell, and run from Γ up to the wave that doubles the primitive cell. A point with * is interpolated, which is least sure for the lowest branches, and can make a real mode imaginary. At ζ = 0 the longitudinal modes have their shift for that direction.", "Wavevectors q are in the reciprocal axes of the conventional cell.", "The remaining notes are on the crystal's structure and ground state.", "The gap in r²SCAN is typically 20 to 30% too narrow, by our tests."], "caution": "The crystal's structure or ground state is in some doubt; see the notes after the results.", "values": {"has_imaginary_modes": false, "highest_frequency_cm-1": 416, "optical_frequencies_at_gamma_cm-1": [58, 65, 70, 70, 77, 78, 80, 84, 90, 98, 98, 119, 130, 134, 143, 144, 151, 151, 167, 172, 177, 179, 185, 188, 196, 200, 212, 216, 220, 242, 261, 275, 282, 289, 296, 302, 303, 316, 318, 319, 333, 340, 343, 344, 352, 360, 360, 361, 364, 374, 380, 381, 386, 398, 409, 411, 414], "frequencies_at_zone_boundary_cm-1": {"q = (0, 1/2, 0)": [44, 44, 54, 54, 65, 65, 71, 71, 78, 78, 87, 87, 108, 108, 119, 119, 134, 134, 145, 145, 161, 161, 173, 173, 184, 184, 189, 189, 204, 204, 213, 213, 261, 261, 278, 278, 300, 300, 305, 305, 314, 314, 331, 331, 339, 339, 357, 357, 362, 362, 366, 366, 379, 379, 381, 381, 404, 404, 414, 414], "q = (1/2, 0, 1/2)": [45, 45, 57, 57, 67, 67, 68, 68, 76, 76, 90, 90, 114, 114, 128, 128, 139, 139, 143, 143, 155, 155, 159, 159, 177, 177, 194, 194, 208, 208, 236, 236, 252, 252, 279, 279, 288, 288, 299, 299, 317, 317, 326, 326, 336, 336, 341, 341, 359, 359, 375, 375, 379, 379, 400, 400, 403, 403, 414, 414], "q = (0, 1/2, 1/2)": [53, 53, 59, 59, 69, 69, 70, 70, 79, 79, 89, 89, 115, 115, 124, 124, 132, 132, 141, 141, 155, 155, 181, 181, 184, 184, 196, 196, 202, 202, 220, 220, 256, 256, 280, 280, 294, 294, 299, 299, 315, 315, 321, 321, 336, 336, 343, 343, 362, 362, 380, 380, 387, 387, 392, 392, 399, 399, 413, 413], "q = (1/2, 1/2, 0)": [54, 54, 65, 65, 68, 68, 71, 71, 85, 85, 88, 88, 111, 111, 113, 113, 134, 134, 146, 146, 160, 160, 176, 176, 184, 184, 192, 192, 204, 204, 214, 214, 261, 261, 277, 277, 295, 295, 302, 302, 314, 314, 329, 329, 336, 336, 352, 352, 357, 357, 366, 366, 376, 376, 389, 389, 405, 405, 415, 415], "q = (1/2, 1/2, 1/2)": [58, 58, 60, 60, 67, 67, 69, 69, 78, 78, 82, 82, 114, 114, 122, 122, 134, 134, 140, 140, 154, 154, 179, 179, 182, 182, 197, 197, 202, 202, 221, 221, 257, 257, 280, 280, 296, 296, 297, 297, 315, 315, 321, 321, 335, 335, 342, 342, 367, 367, 376, 376, 380, 380, 393, 393, 402, 402, 415, 415], "q = (0, 0, 1/2)": [59, 59, 63, 63, 67, 67, 73, 73, 80, 80, 88, 88, 110, 110, 128, 128, 141, 141, 145, 145, 155, 155, 161, 161, 179, 179, 194, 194, 208, 208, 233, 233, 249, 249, 280, 280, 288, 288, 298, 298, 319, 319, 325, 325, 336, 336, 342, 342, 360, 360, 375, 375, 388, 388, 393, 393, 401, 401, 413, 413], "q = (1/2, 0, 0)": [60, 61, 63, 65, 68, 70, 73, 76, 76, 80, 90, 91, 93, 100, 120, 125, 139, 140, 144, 153, 155, 167, 168, 181, 183, 184, 188, 197, 202, 210, 215, 220, 242, 258, 276, 284, 290, 296, 300, 303, 317, 319, 319, 331, 340, 343, 345, 351, 356, 358, 359, 364, 380, 382, 384, 389, 406, 407, 411, 414]}, "dispersion_cm-1": {"(ζ, 0, 0)": {"ζ = 0": [0, 0, 0, 58, 65, 70, 70, 77, 78, 80, 84, 90, 98, 100, 130, 134, 143, 144, 151, 151, 156, 167, 176, 177, 179, 185, 188, 196, 200, 212, 216, 220, 242, 261, 275, 282, 289, 296, 302, 303, 316, 318, 319, 333, 340, 343, 344, 352, 360, 360, 361, 364, 380, 381, 386, 386, 406, 409, 411, 414], "ζ = 1/4*": [36, 37, 56, 63, 66, 69, 71, 76, 78, 80, 83, 91, 95, 97, 128, 136, 142, 143, 145, 152, 152, 167, 172, 180, 181, 185, 188, 196, 201, 212, 215, 220, 242, 259, 276, 283, 290, 296, 301, 303, 316, 319, 319, 332, 340, 343, 345, 352, 359, 360, 360, 363, 380, 381, 385, 387, 406, 408, 411, 414], "ζ = 1/2": [60, 61, 63, 65, 68, 70, 73, 76, 76, 80, 90, 91, 93, 100, 120, 125, 139, 140, 144, 153, 155, 167, 168, 181, 183, 184, 188, 197, 202, 210, 215, 220, 242, 258, 276, 284, 290, 296, 300, 303, 317, 319, 319, 331, 340, 343, 345, 351, 356, 358, 359, 364, 380, 382, 384, 389, 406, 407, 411, 414]}, "(0, ζ, 0)": {"ζ = 0": [0, 0, 0, 58, 65, 70, 71, 77, 78, 80, 84, 90, 98, 106, 119, 130, 134, 143, 145, 151, 151, 167, 172, 177, 179, 185, 188, 196, 201, 212, 216, 220, 242, 261, 282, 289, 292, 296, 302, 308, 318, 319, 323, 333, 340, 343, 352, 360, 360, 360, 364, 366, 374, 380, 381, 389, 398, 411, 411, 414], "ζ = 1/4*": [24, 30, 39, 58, 66, 67, 68, 77, 78, 82, 82, 90, 102, 107, 119, 129, 130, 136, 146, 154, 159, 162, 166, 178, 182, 184, 186, 197, 202, 205, 211, 224, 244, 269, 276, 284, 296, 300, 304, 306, 315, 317, 327, 333, 339, 340, 354, 359, 360, 362, 365, 367, 373, 380, 381, 386, 400, 408, 413, 414], "ζ = 1/2": [44, 44, 54, 54, 65, 65, 71, 71, 78, 78, 87, 87, 108, 108, 119, 119, 134, 134, 145, 145, 161, 161, 173, 173, 184, 184, 189, 189, 204, 204, 213, 213, 261, 261, 278, 278, 300, 300, 305, 305, 314, 314, 331, 331, 339, 339, 357, 357, 362, 362, 366, 366, 379, 379, 381, 381, 404, 404, 414, 414]}, "(0, 0, ζ)": {"ζ = 0": [0, 0, 0, 58, 65, 70, 70, 77, 78, 80, 84, 90, 98, 109, 125, 130, 134, 143, 144, 151, 151, 167, 172, 177, 179, 185, 188, 196, 200, 212, 216, 221, 242, 261, 275, 282, 289, 296, 302, 303, 316, 318, 326, 333, 340, 343, 344, 360, 360, 361, 364, 367, 380, 381, 386, 395, 405, 409, 411, 414], "ζ = 1/4*": [40, 41, 54, 61, 62, 67, 71, 71, 79, 85, 85, 89, 103, 116, 122, 130, 135, 141, 142, 148, 152, 162, 162, 172, 177, 191, 192, 196, 199, 211, 223, 231, 243, 253, 280, 280, 289, 293, 298, 300, 317, 318, 325, 333, 334, 340, 343, 349, 360, 362, 369, 373, 383, 386, 387, 395, 403, 405, 412, 414], "ζ = 1/2": [59, 59, 63, 63, 67, 67, 73, 73, 80, 80, 88, 88, 110, 110, 128, 128, 141, 141, 145, 145, 155, 155, 161, 161, 179, 179, 194, 194, 208, 208, 233, 233, 249, 249, 280, 280, 288, 288, 298, 298, 319, 319, 325, 325, 336, 336, 342, 342, 360, 360, 375, 375, 388, 388, 393, 393, 401, 401, 413, 413]}}, "density_of_states": {"bin_width_cm-1": 25, "percent_of_modes": [0, 2, 11, 7, 5, 8, 6, 8, 6, 2, 3, 8, 7, 8, 7, 8, 6]}, "mean_frequency_cm-1": 228, "mean_frequency_by_element_cm-1": {"Ba": 79, "Al": 277, "P": 253}, "debye_temperature_of_the_mean_frequency_K": 437, "widest_gap_cm-1": 0, "zero_point_energy_meV_per_atom": 42.4, "vibrational_free_energy_meV_per_atom": {"50 K": 42, "100 K": 39, "200 K": 23, "298 K": -2, "600 K": -119, "1000 K": -333}, "vibrational_entropy_J_per_K_mol_atoms": {"50 K": 3.1, "100 K": 9.1, "200 K": 20.1, "298 K": 28.5, "600 K": 44.8, "1000 K": 57.3}, "isochoric_heat_capacity_J_per_K_mol_atoms": {"50 K": 5.6, "100 K": 12.2, "200 K": 19.5, "298 K": 22.1, "600 K": 24.2, "1000 K": 24.7}, "isochoric_specific_heat_at_298_K_J_per_g_K": 0.437, "mean_on_site_force_constant_N_per_m": {"Ba": 58, "Al": 139, "P": 133}, "rms_displacement_along_one_axis_at_298_K_Å": {"Ba": 0.107, "Al": 0.093, "P": 0.093}, "rms_displacement_along_one_axis_at_0_K_Å": {"Ba": 0.042, "Al": 0.053, "P": 0.052}, "rms_displacement_by_axis_at_298_K_Å": {"Ba": {"a": 0.106, "b": 0.11, "c": 0.104}, "Al": {"a": 0.096, "b": 0.089, "c": 0.092}, "P": {"a": 0.091, "b": 0.095, "c": 0.092}}}, "structure": {"cell": {"a": 7.476, "b": 9.712, "c": 7.412, "beta": 115.18}, "sites": [["Ba", "4e", 0.0818, 0.0985, 0.2741], ["Al", "4e", 0.4373, 0.7131, 0.8788], ["Al", "4e", 0.4428, 0.0057, 0.769], ["P", "4e", 0.2388, 0.6797, 0.0613], ["P", "4e", 0.298, 0.1179, 0.9655]], "relaxed_in": "r²SCAN", "starting_structure": "a guess, made by putting other elements into another crystal's structure, and relaxing or resizing it with learned potentials"}, "ground_state": {"method": "r²SCAN", "program": "dft", "energy_above_hull_meV_per_atom": 19, "magnetic_order": "none"}, "notes_on_the_results": {"notes": ["The optical frequencies at Γ are without the shift of the longitudinal modes, which takes none above the highest.", "The zone's boundary is listed only where a wave doubles the cell. The softest mode there has 68% of its kinetic energy on Ba, 18% on P and 15% on Al, and moves the atoms mostly along a. Ba moves furthest.", "The spectrum has no gap wider than 6 cm⁻¹.", "The remaining notes are on the crystal's structure and ground state.", "Learned potentials relaxed some other structures of this formula and put them higher, and DFT didn't calculate them, so one may still be lower."]}, "run_times": {"this_property": ["r²SCAN single point, 139 runs: from 8 s (20 atoms, 64 k-points) to 47 s (40 atoms, 32 k-points) on 16 vCPUs (AMD EPYC), summing to 59 min.", "r²SCAN DFPT permittivity and Born charges with their ground state (20 atoms, 48 k-points, further k-points of its own for the field's response): 56 s on 16 vCPUs (AMD EPYC).", "phonopy, phonon spectrum and thermal properties from given force constants (20 atoms): 8 s on 4 vCPUs (Intel Xeon).", "phonopy, phonon density of states from given force constants (20 atoms): 2 s on 4 vCPUs (Intel Xeon).", "phonopy, phonon dispersion from given force constants (20 atoms): 1 s on 4 vCPUs (Intel Xeon).", "Together these used 16 vCPU-hours."]}}